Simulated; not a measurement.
{"property": "segregation of a dopant, solute or vacancy to a planar fault", "host": "Ti", "host_structure": "hcp", "fault": "top of the slip by 1/3[-1 2 -1 0] on (1 0 -1 0)", "guest": "Fe on a site of Ti", "series": ["Guests on sites of Ti at the top of the slip by 1/3[-1 2 -1 0] on (1 0 -1 0) in hcp Ti"], "definition": "A negative one means that the fault binds the guest. The crystal has slipped by 0.35 of the vector, where its energy is highest, so a negative one lowers the barrier to slip.", "method": "r²SCAN, with plane waves and PAW, in a fixed periodic cell of 144 sites, in which the faults lie 23 Å apart and the guest 11.0 Å from its images. The learned potential PET-MAD, which knows no charge, relaxed 15 starts, with the guest or its neighbours pushed off each site. r²SCAN relaxed every atom, from each ideal site and from a form off it, keeping each start's symmetry, with each atomic plane's centre held sideways. The plane waves faded out smoothly about a cutoff of 510 eV, with Gaussian smearing of 0.2 eV, and energies are taken to zero width. It was relaxed on 3×3×1 k-points, and its energy is on 6×6×2. The DFT code's search for lower electronic states ran on each final structure, on the coarser mesh, and included magnetic ones. PBEsol and RPBE repeated the main sites as single points on r²SCAN's structures, at 390 and 390 eV. The structures were scaled by 0.989 for PBEsol and 1.011 for RPBE, which brings the pure host to that functional's own volume. There is no spin–orbit coupling, and no vibration or temperature. Neighbours are listed out to 3.51 Å, or to 1.22 times the nearest one's distance if that is more.", "known_errors": "These segregation energies haven't been checked against measurements. Wider or longer cells, or denser k-meshes, moved the energies of ten substitutional solutes in nonmagnetic elemental metals by 0.005 eV (5%) on average, and at most by 0.02. Larger cells weren't tried in compounds. A search with three times the starts and no symmetry changed one of 13 cases drawn at random, none of them an interstitial, by over 0.01 eV. That was Ni in TiN, by 0.06, which can leave its site in several directions. A metal's expansion is an estimate, corrected by the finer mesh's stress and a guessed stiffness, and can differ by 0.05 Å from its relaxed structure's.", "doubts": ["Some of these results are doubtful; see the notes after them."], "segregation_energy_on_the_site_nearest_the_fault's_middle_eV": {"PBEsol": -0.062, "RPBE": -0.023}, "lowest_site_near_the_fault": {"height_ang": -1.85, "segregation_energy_eV": {"PBEsol": -0.323, "RPBE": -0.301}}, "clean_fault_r2SCAN": {"energy_mJ_per_m2": 294, "expansion_along_the_normal_ang": 0.18, "volume_for_each_site_ang3": 17.45}, "perfect_crystal_r2SCAN": {"space_group": "P6_3/mmc (194)", "unstrained_cell_to_which_the_indices_refer": {"a_ang": 2.936, "b_ang": 2.936, "c_ang": 4.639, "alpha": 90.0, "beta": 90.0, "gamma": 120.0}, "bulk_modulus_at_fixed_shape_and_sites_GPa": 117}, "structures_r2SCAN": {"about": "The atoms are those nearest the guest, in Å from it, with z along the fault's normal.", "cell_ang": [[5.872, -9.278, 0.0], [5.872, 9.278, 0.0], [0.44, 0.0, 23.067]], "at_a_height_of_-0.81_ang": ["Fe 0.000 0.000 0.000", "Ti 0.575 0.000 2.490", "Ti -1.339 2.291 -0.907", "Ti -1.339 -2.291 -0.907", "Ti 1.493 2.256 -0.824", "Ti 1.493 -2.256 -0.824", "Ti -1.359 0.000 -2.486", "Ti -2.860 0.000 0.156", "Ti 1.523 0.000 -2.460", "Ti -0.965 2.318 1.723", "Ti -0.965 -2.318 1.723", "Ti 3.062 0.000 0.249", "Ti 2.064 2.348 1.830", "Ti 2.064 -2.348 1.830", "Ti -2.444 0.000 2.814", "Ti 0.088 2.330 -3.412", "Ti 0.088 -2.330 -3.412", "Ti 3.475 0.000 2.855", "Ti 0.088 4.637 0.121", "Ti 0.088 -4.637 0.121", "Ti -3.905 -2.310 1.726", "Ti -3.905 2.310 1.726", "Ti 0.521 2.267 4.310", "Ti 0.521 -2.267 4.310", "Ti -4.307 0.000 -2.456", "Ti -4.286 -2.322 -0.918", "Ti -4.286 2.322 -0.918", "Ti -2.852 -2.322 -3.397", "Ti -2.852 2.322 -3.397", "Ti 0.088 0.000 -5.043"], "at_the_reference": ["Fe 0.000 0.000 0.000", "Ti 0.001 -2.288 -1.639", "Ti 0.001 2.288 -1.639", "Ti -1.433 -2.299 0.836", "Ti -1.433 2.299 0.836", "Ti 1.436 -2.300 0.836", "Ti 1.436 2.300 0.836", "Ti -1.422 0.000 2.517", "Ti 1.423 0.000 2.516", "Ti -2.899 0.000 -0.034", "Ti 2.901 0.000 -0.034", "Ti -1.476 0.000 -2.499", "Ti 1.479 0.000 -2.499", "Ti -2.958 -2.339 -1.696", "Ti -2.958 2.339 -1.696", "Ti 2.960 -2.339 -1.696", "Ti 2.960 2.339 -1.696", "Ti 0.001 -2.336 3.429", "Ti 0.001 2.336 3.429", "Ti 0.002 4.615 -0.004", "Ti 0.002 -4.615 -0.004", "Ti -1.461 -2.311 -4.213", "Ti -1.461 2.311 -4.213", "Ti 1.464 -2.311 -4.212", "Ti 1.464 2.311 -4.212", "Ti 4.397 -2.314 0.853", "Ti 4.397 2.314 0.853", "Ti -2.929 -2.314 3.392", "Ti -2.929 2.314 3.392", "Ti 2.932 -2.314 3.392"]}, "notes_on_the_results": {"doubts": ["In PBEsol the largest moments at the main sites are 2.17, 1.63 and 1.64 μB, unlike r²SCAN's, so its energies are of another magnetic state.", "r²SCAN magnetised the whole cell, though the host isn't a magnet."]}, "run_times": ["r²SCAN relaxation of the perfect crystal, in the DFT code (2 atoms): 17 s on 8 vCPUs (AMD EPYC).", "r²SCAN single points of the perfect crystal, in the DFT code (18 atoms): 259 s on 8 vCPUs (AMD EPYC).", "r²SCAN relaxations and single points along a slip, in the DFT code, 2 runs (18 atoms): 1,032 to 3,156 s each on 16 vCPUs (AMD EPYC).", "a search of a guest's sites and forms on the learned potential PET-MAD (144 atoms): 72 s on 16 vCPUs (AMD EPYC).", "r²SCAN runs of the wide cell without a guest, in the DFT code, 2 runs (144 atoms): 140 to 595 s each on 16 vCPUs (AMD EPYC, Intel Xeon).", "r²SCAN relaxation and single point of a guest at one site, in the DFT code (144 atoms): 4,579 s on 32 vCPUs (Intel Xeon).", "r²SCAN relaxation and single point of a guest at one site, in the DFT code, 9 runs (144 atoms): 144 to 334 s each on one H100.", "PBEsol search for the perfect crystal's volume, in the DFT code (2 atoms): 5 s on 8 vCPUs (AMD EPYC).", "PBEsol single points on r²SCAN's structures, in the DFT code, 3 runs (144 atoms): 1,046 to 2,989 s each on 16 vCPUs (Intel Xeon, Intel Xeon Platinum 8488C).", "RPBE search for the perfect crystal's volume, in the DFT code (2 atoms): 7 s on 8 vCPUs (AMD EPYC).", "RPBE single points on r²SCAN's structures, in the DFT code, 3 runs (144 atoms): 32 to 58 s each on one H100."]}